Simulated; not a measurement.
{"material": "Pbca HfO₂(010) on I4/mmm OsAl₂(001)", "family": "junctions of semiconductors and insulators", "design": {"substrate": "OsAl2", "film": "HfO2 Pbca", "fit": 1}, "method": "One abrupt interface between two stoichiometric slabs in vacuum, at 0 K, with the film strained to the substrate. Indices are on the axes of each space group's standard setting. Each crystal was relaxed beforehand in r²SCAN+rVV10 in VASP. The learned potential PET-MAD ranked its faces and endings, and with D3 chose the arrangement, and but for magnetic metals and some other magnets set the film's thinning and inner displacements and each slab's far face, which DFT holds as they are. r²SCAN+rVV10 in our DFT code (PAW, 480 eV, dipole correction) relaxed up to 6 Å on each side of the interface, and the same atoms of each slab alone, for up to three pairs of endings. The values are those of the pair with the highest work of separation less the cost of its two cuts, which is the potential's less what the bare slabs gain in DFT. Band edges are those of the unstrained bulk crystals in HSE06, plus any spin–orbit shift from r²SCAN in VASP, lined up by the atoms' potentials in each slab's middle, and followed to the interface along any field there.", "check_against_measurements": {"summary": "The valence offsets were compared with published measurements on 103 pairs, whatever face was measured, and the conduction offsets on 40, many of them derived from measured gaps. They were 0.91 and 0.93 eV off (root mean square). Half of the valence offsets were within 0.38 eV, but 19 missed by over 1 eV, and the worst by 3.9 eV. Sorted afterwards, those with a face that is said to be made neutral by a partly filled plane, or with a warning of a field, did no better than predicting no change, and those with a gap of over 6 eV were about 1.2 eV off. The work and the dipole are unchecked. About a fifth of the library was added after this comparison: most of its magnets, ordered alloys and semimetals, every crystal of over 24 atoms, and those with Pr, Nd or a noble gas.", "properties": {"valence offset": {"bar": "missed, with a mean error in a change of 0.92 eV, against a bar of 0.35 and 1.76 for predicting no change", "least_change_taken_as_resolved": "0.95 eV"}, "conduction offset": {"bar": "missed, with a mean error in a change of 0.70 eV, against a bar of 0.35 and 1.42 for predicting no change", "least_change_taken_as_resolved": "0.95 eV"}}}, "known_limit": "Our DFT code often warns that a k-mesh, which is shifted off Γ, lacks the crystal's symmetry. For 107 bulk crystals with that warning, the HSE06 gaps were within 0.1 eV of VASP's. Its effect on the slabs is untested.", "warnings": ["Nothing tests how far the two crystals would react in time, or whether this interface could be grown. Other faces, endings or oxygen contents can give very different values."], "caution": "Some of these results are doubtful; see the notes after them.", "substrate": {"formula": "OsAl2", "space_group": "I4/mmm", "lattice_lengths_A": [3.149, 3.149, 8.285], "face": "(001)", "cells_in_the_ending": 1, "outer_planes_before_relaxing": "Al, Os at 1.3 Å, Al at 2.7 Å", "on_the_relaxed_bare_face": "each element's outermost atom lies at a depth of 0.0 Å for Al and 1.3 Å for Os", "hse06_gap_eV": 1.03, "r2scan_rvv10_gap_without_spin_orbit_coupling_eV": 0.5, "spin_orbit_coupling_included": true, "bare_ionisation_energy_eV": 3.87, "bare_electron_affinity_eV": 2.84}, "film": {"formula": "HfO2", "space_group": "Pbca", "lattice_lengths_A": [5.037, 9.968, 5.214], "face": "(010)", "cells_in_the_ending": 1, "outer_planes_before_relaxing": "O₂, Hf₂ at 0.9 Å, O₂ at 1.8 Å, O₂ at 2.3 Å", "on_the_relaxed_bare_face": "each element's outermost atom lies at a depth of 0.0 Å for O and 1.0 Å for Hf", "note": "The lattice lengths are the unstrained crystal's, and the bare levels the strained film's.", "hse06_gap_eV": 6.01, "r2scan_rvv10_gap_without_spin_orbit_coupling_eV": 4.88, "spin_orbit_coupling_included": true, "bare_ionisation_energy_eV": 8.56, "bare_electron_affinity_eV": 2.55}, "fit": "2 cells of HfO₂(010) on 5 of OsAl₂(001), with [101] along [2-10], in 49.6 Å² and 186 atoms; the film is strained by −1.1% and −4.5% in the plane and +2.6% along its normal", "values": {"valence_offset_eV": -4.21, "conduction_offset_eV": 0.77, "work_of_separation_J_per_m2": 2.63, "shortest_distance_across_A": 1.76, "interface_dipole_eV": 0.48, "alignment": "straddling (type I), with the lower conduction edge in OsAl₂ and the higher valence edge in OsAl₂"}, "standard_errors": {}, "definitions": {"valence_offset_eV": "The film's valence edge less the substrate's.", "conduction_offset_eV": "The film's conduction edge less the substrate's.", "work_of_separation_J_per_m2": "The energy to part the interface into two relaxed slabs, with the film still strained.", "shortest_distance_across_A": "The shortest distance between an atom of the substrate and one of the film.", "interface_dipole_eV": "How far joining raises the film's levels against the substrate's, from where a common vacuum level puts them."}, "search": ["the learned potential PET-MAD, with D3's dispersion, relaxed 32 placings, and has a work of separation of 2.56 J/m² for this one", "OsAl₂ ends, before relaxing and in one cell of its face, in Al, Os at 1.3 Å, Al at 2.7 Å", "HfO₂ ends, before relaxing and in one cell of its face, in O₂, Hf₂ at 0.9 Å, O₂ at 1.8 Å, O₂ at 2.3 Å"], "other_endings": [], "bonding": "shortest distance across 1.76 Å (O–Al, the film's atom first); contacts within 1.17 times their covalent radii and 0.7 Å of both atoms' shortest: O–Al 8.1 per nm² at 1.76–1.87 Å, Hf–Al 2.0 per nm² at 2.88 Å, Hf–Os 2.0 per nm² at 3.54 Å", "structure": {"cell_A": [[3.149, 6.298, 0.0], [-6.298, 3.149, 0.0], [0.0, 0.0, 60.48]], "symbols": "Al Os Al Al Os Al Al Os Al Al Os Al Al Os Al Al Os Al Al Os Al Al Os Al Al Os Al Al Os Al Al Os Al Al Os Al Al Os Al Al Os Al Al Os Al Al Os Al Al Os Al Al Os Al Al Os Al Al Os Al Al Os Al Al Os Al Al Os Al Al Os Al Al Os Al Al Os Al Al Os Al Al Os Al Al Os Al Al Os Al O O Hf Hf O O O O Hf Hf O O O O Hf Hf O O O O Hf Hf O O O O Hf Hf O O O O Hf Hf O O O O Hf Hf O O O O Hf Hf O O O O Hf Hf O O O O Hf Hf O O O O Hf Hf O O O O Hf Hf O O O O Hf Hf O O O O Hf Hf O O O O Hf Hf O O O O Hf Hf O O", "substrate_atoms": 90, "positions_from_the_learned_potential_A": [[-3.14, 3.15, 7.75], [-1.57, 4.72, 9.07], [-3.15, 3.15, 10.39], [-1.57, 4.72, 11.87], [-3.15, 3.15, 13.17], [-1.57, 4.72, 14.51], [-3.15, 3.15, 15.98], [-1.57, 4.72, 17.32], [-3.15, 3.15, 18.65], [-1.57, 4.72, 20.12], [-3.15, 3.15, 21.46], [-1.57, 4.72, 22.8], [-3.15, 3.15, 24.26], [-1.57, 4.72, 25.6], [-3.14, 3.16, 26.92], [-1.57, 4.71, 28.45], [-3.14, 3.13, 29.68], [-1.51, 4.73, 31.14], [-3.14, 6.3, 7.75], [-1.57, 7.87, 9.07], [-3.15, 6.3, 10.39], [-1.57, 7.87, 11.87], [-3.15, 6.3, 13.17], [-1.57, 7.87, 14.51], [-3.15, 6.3, 15.98], [-1.57, 7.87, 17.32], [-3.15, 6.3, 18.65], [-1.57, 7.87, 20.12], [-3.15, 6.3, 21.46], [-1.57, 7.87, 22.8], [-3.15, 6.3, 24.26], [-1.57, 7.87, 25.6], [-3.15, 6.29, 26.93], [-1.58, 7.9, 28.39], [-3.15, 6.3, 29.63], [-1.65, 7.9, 31.02], [-6.29, 3.15, 7.75], [-4.72, 4.72, 9.07], [-6.29, 3.15, 10.39], [-4.72, 4.72, 11.87], [-6.3, 3.15, 13.17], [-4.72, 4.72, 14.51], [-6.3, 3.15, 15.98], [-4.72, 4.72, 17.32], [-6.3, 3.15, 18.65], [-4.72, 4.72, 20.12], [-6.3, 3.15, 21.46], [-4.72, 4.72, 22.8], [-6.3, 3.15, 24.26], [-4.72, 4.72, 25.6], [-0.0, 0.01, 26.92], [-4.72, 4.71, 28.42], [-0.02, 0.02, 29.7], [-4.57, 4.72, 31.1], [0.01, 3.15, 7.75], [1.58, 4.72, 9.07], [0.0, 3.15, 10.39], [1.58, 4.72, 11.87], [0.0, 3.15, 13.17], [1.57, 4.72, 14.51], [0.0, 3.15, 15.98], [1.57, 4.72, 17.32], [0.0, 3.15, 18.65], [1.57, 4.72, 20.12], [0.0, 3.15, 21.46], [1.57, 4.72, 22.8], [0.0, 3.15, 24.26], [1.57, 4.72, 25.6], [-0.0, 3.15, 26.92], [1.57, 4.73, 28.4], [0.01, 3.12, 29.7], [1.53, 4.7, 31.01], [0.01, 6.3, 7.75], [-1.57, 1.57, 9.07], [0.0, 6.3, 10.39], [-1.57, 1.58, 11.87], [0.0, 6.3, 13.17], [-1.57, 1.57, 14.51], [0.0, 6.3, 15.98], [-1.57, 1.57, 17.32], [0.0, 6.3, 18.65], [-1.57, 1.57, 20.12], [0.0, 6.3, 21.46], [-1.57, 1.57, 22.8], [0.0, 6.3, 24.26], [-1.57, 1.57, 25.6], [-0.01, 6.3, 26.92], [-1.58, 1.57, 28.42], [-0.02, 6.31, 29.67], [-1.59, 1.56, 31.12], [0.66, 2.1, 52.72], [-1.2, 4.1, 52.73], [-1.04, 2.4, 51.73], [-0.02, 5.36, 51.73], [-2.96, 3.01, 50.84], [-3.58, 5.43, 50.84], [-0.49, 3.75, 50.3], [0.3, 1.39, 50.29], [-2.26, 4.5, 49.38], [-0.3, 7.78, 49.38], [-4.07, 4.57, 48.43], [-2.05, 2.62, 48.43], [0.32, 3.39, 47.59], [-1.71, 5.34, 47.59], [-1.13, 2.24, 46.64], [0.14, 5.29, 46.63], [1.03, 6.93, 45.67], [-2.82, 3.03, 45.67], [-1.24, 6.16, 45.23], [-0.54, 3.77, 45.22], [-2.23, 4.55, 44.26], [-0.35, 7.8, 44.26], [-3.69, 3.41, 43.32], [-1.66, 1.46, 43.31], [0.7, 2.25, 42.47], [-1.33, 4.2, 42.46], [-1.14, 2.29, 41.52], [0.13, 5.34, 41.52], [-2.9, 2.98, 40.55], [-3.6, 5.37, 40.55], [-0.46, 3.81, 40.11], [0.24, 1.42, 40.11], [-2.22, 4.5, 39.15], [-0.34, 7.75, 39.14], [-4.04, 4.61, 38.14], [-2.09, 2.65, 38.08], [0.32, 3.36, 37.26], [-1.68, 5.35, 37.3], [-1.17, 2.17, 36.35], [0.16, 5.25, 36.41], [1.06, 6.84, 35.38], [-2.91, 2.96, 35.13], [-1.26, 6.08, 34.85], [-0.6, 3.7, 34.87], [-2.27, 4.56, 33.96], [-0.38, 7.68, 33.98], [-1.94, 8.2, 32.79], [-1.74, 1.24, 32.94], [-0.91, 6.82, 52.72], [-2.77, 8.83, 52.73], [-2.61, 7.12, 51.73], [-4.74, 3.79, 51.73], [1.77, 4.59, 50.84], [1.15, 7.0, 50.84], [-2.06, 8.48, 50.3], [-1.27, 6.11, 50.29], [2.46, 6.08, 49.38], [1.27, 3.06, 49.38], [0.66, 6.14, 48.43], [-3.62, 7.34, 48.43], [-1.25, 8.12, 47.59], [-0.13, 0.61, 47.59], [-2.7, 6.97, 46.64], [-4.58, 3.72, 46.63], [-3.69, 5.36, 45.67], [1.9, 4.6, 45.67], [0.34, 1.44, 45.23], [-2.12, 8.49, 45.22], [2.49, 6.13, 44.26], [1.22, 3.08, 44.26], [1.03, 4.98, 43.32], [-3.23, 6.18, 43.31], [-0.87, 6.97, 42.47], [-2.9, 8.92, 42.46], [-2.72, 7.01, 41.52], [-4.6, 3.76, 41.52], [1.82, 4.56, 40.55], [1.12, 6.95, 40.55], [-2.03, 8.54, 40.11], [-1.33, 6.14, 40.11], [2.5, 6.08, 39.15], [1.23, 3.03, 39.14], [0.67, 6.15, 38.13], [-3.67, 7.37, 38.14], [-1.26, 8.12, 37.37], [-0.12, 0.66, 37.34], [-2.71, 6.95, 36.46], [-4.59, 3.7, 36.42], [-3.65, 5.35, 35.38], [1.89, 4.54, 35.32], [0.32, 1.36, 34.94], [-2.13, 8.44, 35.16], [2.66, 5.98, 33.86], [1.19, 3.03, 34.1], [1.53, 4.62, 32.83], [-4.14, 4.83, 32.91]], "relaxed_positions_A": [[-3.14, 3.15, 7.75], [-1.57, 4.72, 9.07], [-3.15, 3.15, 10.39], [-1.57, 4.72, 11.87], [-3.15, 3.15, 13.17], [-1.57, 4.72, 14.51], [-3.15, 3.15, 15.98], [-1.57, 4.72, 17.32], [-3.15, 3.15, 18.65], [-1.57, 4.72, 20.12], [-3.15, 3.15, 21.46], [-1.57, 4.72, 22.8], [-3.15, 3.15, 24.26], [-1.57, 4.72, 25.6], [-3.13, 3.16, 26.96], [-1.55, 4.72, 28.44], [-3.12, 3.17, 29.67], [-1.51, 4.74, 31.28], [-3.14, 6.3, 7.75], [-1.57, 7.87, 9.07], [-3.15, 6.3, 10.39], [-1.57, 7.87, 11.87], [-3.15, 6.3, 13.17], [-1.57, 7.87, 14.51], [-3.15, 6.3, 15.98], [-1.57, 7.87, 17.32], [-3.15, 6.3, 18.65], [-1.57, 7.87, 20.12], [-3.15, 6.3, 21.46], [-1.57, 7.87, 22.8], [-3.15, 6.3, 24.26], [-1.57, 7.87, 25.6], [-3.14, 6.29, 26.96], [-1.58, 7.91, 28.39], [-3.13, 6.28, 29.65], [-1.56, 7.85, 30.96], [-6.29, 3.15, 7.75], [-4.72, 4.72, 9.07], [-6.29, 3.15, 10.39], [-4.72, 4.72, 11.87], [-6.3, 3.15, 13.17], [-4.72, 4.72, 14.51], [-6.3, 3.15, 15.98], [-4.72, 4.72, 17.32], [-6.3, 3.15, 18.65], [-4.72, 4.72, 20.12], [-6.3, 3.15, 21.46], [-4.72, 4.72, 22.8], [-6.3, 3.15, 24.26], [-4.72, 4.72, 25.6], [-0.01, 0.01, 26.94], [-4.76, 4.72, 28.42], [-0.01, 0.02, 29.8], [-4.64, 4.73, 31.09], [0.01, 3.15, 7.75], [1.58, 4.72, 9.07], [0.0, 3.15, 10.39], [1.58, 4.72, 11.87], [0.0, 3.15, 13.17], [1.57, 4.72, 14.51], [0.0, 3.15, 15.98], [1.57, 4.72, 17.32], [0.0, 3.15, 18.65], [1.57, 4.72, 20.12], [0.0, 3.15, 21.46], [1.57, 4.72, 22.8], [0.0, 3.15, 24.26], [1.57, 4.72, 25.6], [0.0, 3.15, 26.95], [1.6, 4.72, 28.43], [0.0, 3.15, 29.74], [1.57, 4.69, 31.09], [0.01, 6.3, 7.75], [-1.57, 1.57, 9.07], [0.0, 6.3, 10.39], [-1.57, 1.58, 11.87], [0.0, 6.3, 13.17], [-1.57, 1.57, 14.51], [0.0, 6.3, 15.98], [-1.57, 1.57, 17.32], [0.0, 6.3, 18.65], [-1.57, 1.57, 20.12], [0.0, 6.3, 21.46], [-1.57, 1.57, 22.8], [0.0, 6.3, 24.26], [-1.57, 1.57, 25.6], [0.01, 6.29, 26.96], [-1.56, 1.56, 28.43], [-0.0, 6.29, 29.68], [-1.62, 1.59, 31.13], [0.43, 2.06, 52.71], [-1.43, 4.06, 52.71], [-1.28, 2.36, 51.72], [-0.25, 5.32, 51.72], [-3.19, 2.97, 50.82], [-3.81, 5.39, 50.82], [-0.72, 3.72, 50.28], [0.07, 1.35, 50.28], [-2.5, 4.47, 49.37], [-0.54, 7.74, 49.37], [-4.3, 4.53, 48.41], [-2.28, 2.58, 48.41], [0.09, 3.36, 47.57], [-1.94, 5.3, 47.57], [-1.36, 2.2, 46.62], [-0.09, 5.25, 46.62], [0.79, 6.89, 45.65], [-3.05, 2.99, 45.65], [-1.47, 6.12, 45.21], [-0.78, 3.73, 45.21], [-2.47, 4.51, 44.24], [-0.59, 7.76, 44.24], [-3.93, 3.37, 43.3], [-1.89, 1.42, 43.3], [0.47, 2.21, 42.45], [-1.56, 4.16, 42.45], [-1.38, 2.25, 41.51], [-0.11, 5.3, 41.51], [-3.14, 2.94, 40.54], [-3.84, 5.34, 40.54], [-0.69, 3.77, 40.1], [0.01, 1.38, 40.1], [-2.46, 4.47, 39.13], [-0.57, 7.71, 39.13], [-4.29, 4.52, 38.15], [-2.3, 2.56, 38.14], [0.04, 3.31, 37.37], [-1.97, 5.3, 37.31], [-1.36, 2.14, 36.37], [-0.08, 5.22, 36.46], [0.77, 6.86, 35.62], [-3.11, 2.91, 35.12], [-1.48, 6.06, 34.91], [-0.81, 3.7, 34.94], [-2.43, 4.52, 34.0], [-0.37, 7.5, 34.03], [-1.63, 8.22, 32.68], [-1.75, 1.25, 32.96], [-1.15, 6.78, 52.71], [-3.0, 8.79, 52.71], [-2.85, 7.08, 51.72], [-4.98, 3.75, 51.72], [1.53, 4.55, 50.82], [0.91, 6.96, 50.82], [-2.29, 8.44, 50.28], [-1.51, 6.08, 50.28], [2.23, 6.04, 49.37], [1.03, 3.02, 49.37], [0.42, 6.11, 48.41], [-3.86, 7.3, 48.41], [-1.49, 8.08, 47.57], [-0.37, 0.58, 47.57], [-2.94, 6.93, 46.62], [-4.82, 3.68, 46.62], [-3.93, 5.32, 45.65], [1.67, 4.56, 45.65], [0.1, 1.4, 45.21], [-2.35, 8.45, 45.21], [2.26, 6.09, 44.24], [0.99, 3.04, 44.24], [0.8, 4.94, 43.3], [-3.47, 6.15, 43.3], [-1.11, 6.93, 42.45], [-3.14, 8.88, 42.45], [-2.95, 6.98, 41.51], [-4.83, 3.73, 41.51], [1.58, 4.52, 40.54], [0.89, 6.91, 40.54], [-2.27, 8.5, 40.1], [-1.57, 6.11, 40.1], [2.27, 6.04, 39.13], [1.0, 2.99, 39.13], [0.41, 6.04, 38.24], [-3.84, 7.29, 38.2], [-1.48, 8.09, 37.33], [-0.34, 0.57, 37.35], [-2.97, 6.96, 36.39], [-4.82, 3.66, 36.35], [-3.85, 5.34, 35.29], [1.57, 4.43, 35.56], [0.11, 1.4, 34.98], [-2.38, 8.44, 35.02], [3.11, 6.28, 33.34], [0.99, 3.18, 34.07], [1.84, 4.67, 32.92], [-4.64, 4.67, 32.94]], "largest_force_eV_per_A": 0.043}, "notes_on_the_results": {"warnings": ["The slab of OsAl₂ carries a field, by which its levels are put 0.27 eV higher at the interface than in its middle. The values are less sure for that.", "Alone, the slab of OsAl₂ has states deep in its gap, as a face that isn't fully reconstructed does. Its bare levels, the dipole and the work may therefore be far from a real surface's, and so may the line-up where the crystals hardly bond.", "In the slab of HfO₂, the elements' potentials have shifted from the bulk's by amounts that differ by 0.27 eV, and their mean places its edges.", "The joined cell has next to no gap in r²SCAN, so the offsets depend on how the states there are filled.", "The joined cell has rearranged, moving an atom of O in HfO₂ by 1.9 Å, and another search could end elsewhere."]}, "run_times": ["structure search with the learned potential PET-MAD and D3 (186 atoms): 347 s on 16 vCPUs (AMD EPYC).", "r²SCAN+rVV10 potentials and edges of a bulk crystal in our DFT code, 2 runs (3 to 24 atoms): 3 to 12 s each on 16 vCPUs (AMD EPYC, Intel Xeon).", "HSE06 band edges of a bulk crystal in our DFT code (3 atoms): 5 s on 16 vCPUs (AMD EPYC).", "HSE06 band edges of a bulk crystal in our DFT code (24 atoms): 25 s on 60 vCPUs (AMD EPYC).", "r²SCAN+rVV10 relaxation of a slab in our DFT code, 3 runs (90 to 186 atoms): 78 to 612 s each on 16 vCPUs (AMD EPYC).", "r²SCAN+rVV10 single point of a slab in our DFT code, 3 runs (90 to 186 atoms): 72 to 410 s each on 16 vCPUs (AMD EPYC)."]}